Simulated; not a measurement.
{"material": "Ca", "structure_type": "space group Im-3m", "space_group": "Im-3m (229)", "method": "Plane-wave PAW DFT, on a perfect, fully ordered crystal. r²SCAN, PBEsol and RPBE each relaxed it at 0 K within its space group, and searched its primitive cell for a lower electronic or magnetic state. Each keeps its own lattice. The main method is r²SCAN, whose lattice and moments any further method takes, with no such search. Spin–orbit coupling is left out unless it's named. The values are thermal means at 295 K over the interpolated bands' Fermi surface, of both spins. ρλ is the resistivity times the mean free path if every state has the same path, and at equal specularity and reflection a lower one usually means that walls and grain boundaries cost less. Its mean is that of the mean conductivity. The ballistic conductance is per area of the named plane. Sheets are counted in the double-zone scheme where the space group sticks bands together. These values have no lab check of their own.", "conventional_cell_by_method": {"r²SCAN": {"a_A": 4.4239}, "PBEsol": {"a_A": 4.3241}, "RPBE": {"a_A": 4.4644}}, "primitive_cell_in_r²SCAN": {"vectors_A": [[-2.212, 2.212, 2.212], [2.212, -2.212, 2.212], [2.212, 2.212, -2.212]], "fractional_sites": [["Ca", 0.0, 0.0, 0.0]]}, "doubts": ["Some of these results are doubtful; see the notes after them."], "by_method": {"r²SCAN": {"rho_lambda_1e-16_ohm_m2": 11.0, "ballistic_conductance_1e15_S_m2": {"(001)": 0.7, "(110)": 0.683, "(111)": 0.658, "mean over all planes": 0.684}, "area_of_both_spins_per_A2": 27.9, "mean_speed_1e5_m_s": 5.27, "states_per_eV_and_atom": 1.54}, "PBEsol": {"rho_lambda_1e-16_ohm_m2": 15.4, "ballistic_conductance_1e15_S_m2": {"(001)": 0.505, "(110)": 0.48, "(111)": 0.457, "mean over all planes": 0.488}, "area_of_both_spins_per_A2": 19.9, "mean_speed_1e5_m_s": 3.62, "states_per_eV_and_atom": 1.93}, "RPBE": {"rho_lambda_1e-16_ohm_m2": 12.0, "ballistic_conductance_1e15_S_m2": {"(001)": 0.642, "(110)": 0.626, "(111)": 0.599, "mean over all planes": 0.627}, "area_of_both_spins_per_A2": 25.6, "mean_speed_1e5_m_s": 4.35, "states_per_eV_and_atom": 1.84}, "r²SCAN with spin–orbit coupling": {"rho_lambda_1e-16_ohm_m2": 11.0, "ballistic_conductance_1e15_S_m2": {"(001)": 0.698, "(110)": 0.682, "(111)": 0.657, "mean over all planes": 0.683}, "area_of_both_spins_per_A2": 27.8, "mean_speed_1e5_m_s": 5.26, "states_per_eV_and_atom": 1.54}, "LAK": {"rho_lambda_1e-16_ohm_m2": 10.7, "ballistic_conductance_1e15_S_m2": {"(001)": 0.715, "(110)": 0.698, "(111)": 0.675, "mean over all planes": 0.698}, "area_of_both_spins_per_A2": 28.5, "mean_speed_1e5_m_s": 5.92, "states_per_eV_and_atom": 1.38}, "TASK": {"rho_lambda_1e-16_ohm_m2": 11.8, "ballistic_conductance_1e15_S_m2": {"(001)": 0.648, "(110)": 0.629, "(111)": 0.615, "mean over all planes": 0.633}, "area_of_both_spins_per_A2": 25.8, "mean_speed_1e5_m_s": 6.76, "states_per_eV_and_atom": 1.15}, "HSE06": {"rho_lambda_1e-16_ohm_m2": 10.4, "ballistic_conductance_1e15_S_m2": {"(001)": 0.731, "(110)": 0.721, "(111)": 0.704, "mean over all planes": 0.72}, "area_of_both_spins_per_A2": 29.4, "mean_speed_1e5_m_s": 7.21, "states_per_eV_and_atom": 1.12}}, "mean_rho_lambda": {"range_across_methods_as_percent_of_their_mean": 42.0, "over_copper's_in_the_same_functional": {"r²SCAN": 1.67, "PBEsol": 2.36, "RPBE": 1.73, "r²SCAN with spin–orbit coupling": 1.67, "LAK": 1.63, "TASK": 1.8, "HSE06": 1.58}}, "sheets_in_r²SCAN_at_0_K_with_at_least_1_percent_of_the_area": [{"copies": 1, "form": "open", "percent_of_the_area": 44.0, "mean_speed_1e5_m_s": 5.02}, {"copies": 6, "form": "closed, around electrons", "percent_of_the_area": 56.0, "mean_speed_1e5_m_s": 5.39}], "percent_of_the_projected_states_within_0.1_eV_of_the_Fermi_level_in_r²SCAN": {"Ca s": 9, "Ca p": 50, "Ca d": 41}, "notes_on_the_results": {"doubts": ["In r²SCAN the search found a spin-polarised state 12 meV an atom lower, with next to no net moment on any atom. It wasn't taken, so the values are those of the state without spin. r²SCAN tends to overstate metals' magnetism, so the real crystal may have no such state.", "Its lattice has imaginary harmonic phonons at 295 K in r²SCAN, PBEsol and RPBE, of up to 0.94i meV. Whether the real crystal keeps this structure wasn't calculated."]}, "run_times": ["r²SCAN relaxation of the crystal, with a search for lower electronic states, in the DFT code (1 atoms): 53 s on 32 vCPUs (AMD EPYC).", "PBEsol relaxation of the crystal, with a search for lower electronic states, in the DFT code (1 atoms): 9 s on 32 vCPUs (AMD EPYC).", "RPBE relaxation of the crystal, with a search for lower electronic states, in the DFT code (1 atoms): 8 s on 32 vCPUs (AMD EPYC).", "r²SCAN Fermi surface, in the DFT code (1 atoms): 9 s on 16 vCPUs (AMD EPYC 9755).", "PBEsol Fermi surface, in the DFT code (1 atoms): 7 s on 16 vCPUs (AMD EPYC 9755).", "RPBE Fermi surface, in the DFT code (1 atoms): 5 s on 16 vCPUs (AMD EPYC 9755).", "r²SCAN with spin–orbit coupling Fermi surface, in the DFT code (1 atoms): 11 s on 16 vCPUs (Intel Xeon 6975P-C).", "LAK Fermi surface, in the DFT code (1 atoms): 6 s on 16 vCPUs (AMD EPYC).", "TASK Fermi surface, in the DFT code (1 atoms): 6 s on 16 vCPUs (AMD EPYC 9755).", "HSE06 Fermi surface, in the DFT code (1 atoms): 13 s on 16 vCPUs (AMD EPYC 9755)."]}